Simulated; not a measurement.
{"formula": "La8Sb3As3", "space_group": "C2", "property": "magnetic ground state among collinear orders", "method": {"name": "r²SCAN+rVV10", "program": "dft", "known_error": "On metals with no moment on V to Ni or in an f shell in our tests, it told rightly whether a magnet has a net moment or is an antiferromagnet in 4 of 7, gave moments to 7 of 18 that have no magnetic order, and made weak magnets' moments several times too large. Its competing phases and elements may have used any of our builds. Put on one zero, their energies agreed within 0.13 meV per atom in nine of ten, but about one magnetic run in fifty ended in another state."}, "notes": ["The moments are spins alone, and a site's is that within a sphere whose radius is about 0.4 of its atom's shortest bond.", "A label such as La1 counts that element's sites, in the structure's order.", "The values with spin–orbit coupling rest on a further run, with no atom moved and the spins started along c. All the others leave it out."], "caution": "Some of these results are doubtful; see the notes after them.", "structure": {"cell": {"a": 13.325, "b": 9.422, "c": 9.38, "beta": 134.36}, "sites": [["La", "4c", 0.0749, 0, 0.3993], ["La", "4c", 0.0791, 0.6231, 0.271], ["La", "4c", 0.1681, 0.3811, 0.7251], ["La", "4c", 0.187, 0.2344, 0.1276], ["Sb", "2a", 0, 0.9252, 0], ["Sb", "4c", 0.2455, 0.5601, 0.1143], ["As", "2b", 0, 0.694, 0.5], ["As", "4c", 0.1224, 0.3095, 0.3682]], "relaxed_in": "r²SCAN+rVV10", "starting_structure": "a guess, made by putting other elements into another crystal's structure, and relaxing or resizing it with learned potentials"}, "values": {"magnetic_order": "ferromagnetic", "kind_of_order_is_decided_in_this_method": false, "net_moment_μB_per_formula_unit": 1.3, "magnetisation_T": 0.036, "site_moments_μB": {"La1": 0.07, "La2": 0.05, "La3": 0.07, "La4": 0.05}, "spin_polarisation_at_fermi_level_percent": -15, "with_spin_orbit": {"net_spin_moment_μB_per_formula_unit": 1.72}, "without_it_on_the_same_k_points": {"net_spin_moment_μB_per_formula_unit": 1.71}, "list_of_orders": [{"order": "parallel spins", "energy_meV_per_magnetic_atom": 0}, {"order": "no moments", "energy_meV_per_magnetic_atom": 1.3}]}, "ground_state": {"method": "r²SCAN+rVV10", "program": "dft", "energy_above_hull_meV_per_atom": 42}, "notes_on_the_results": {"notes": ["By their coarse meshes of k-points, the list's energies can be several meV off.", "The polarisation is averaged over about 0.1 eV, and is negative since it favours the minority spin.", "The magnetic order is undecided, since the lowest states are too close to rank with confidence. One of them has no moments, and the values are for another. DFT often gives a metal weak moments that the real one lacks, so this one's may not be real.", "No state is clearly lower than this one, of those found from 11 collinear starts. The list's distances and energies, per La, are from rougher runs with fewer k-points, on the structure relaxed from parallel spins. With the full k-points, and relaxed only where that promised a gain, the best other state lies 0.9 meV per La higher. One rougher run, whose opposed spins are slight within the atomic spheres, ended level with parallel spins, and isn't counted among the other states."]}}